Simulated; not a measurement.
{"formula": "CoPt3Ge4", "space_group": "Pm", "property": "orbital make-up of the electronic states", "method": {"name": "r²SCAN, with Löwdin's projections of the states", "program": "our DFT code", "known_error": "In our tests on 61 crystals, our DFT code and VASP agreed within 0.05 eV on a centre and 1 point on a share nine times in ten, but another choice of orbitals often changes a share by 10 to 60% of itself, and typically moves a centre by 0.1 eV, or by 0.3 for an early metal's d and 0.7 for a metal's p."}, "notes": ["Our DFT code projects the states on free atoms' orbitals, made orthogonal by Löwdin's method, and our own script averages over energy, so counts and shares are approximate.", "A shell's centre is the mean energy of the middle 80% of its filled states, over all its element's atoms, and its marks are the means around their 10% and 90% points. Its count includes its share of the bonds, so a formally empty shell has one too.", "Energies are from the Fermi level, and states are counted down to −12 eV, or −17 for Ge 4s and Ge 4p. A shell may have gaps between its marks, so its centre is a mean and needn't be a level. Weight in a distant band can pull a mark far out, and the centre too.", "Densities of states are of both spins, and are converged to about 5%, except beside narrow peaks and in dips. Those at the Fermi level are averaged over about 0.1 eV, so beside a steep edge they take in its tail.", "The rest of the states lies in shells that aren't named, such as most elements' outer s, or in no orbital, as between the atoms. Most metals' empty p shells aren't projected on, so their neighbours' counts and shares take in part of that weight.", "These states are calculated without spin–orbit coupling, which would split Pt 5d.", "The remaining notes are on the crystal's structure and ground state.", "r²SCAN can give a metal moments that are too large, or that the real one lacks, and can choose the wrong order."], "values": {"filled_shells": {"Co 3d": {"electrons_per_atom": 8.0, "centre_eV": -2.1, "lower_mark_eV": -4.1, "upper_mark_eV": -1.0}, "Pt 5d": {"electrons_per_atom": 8.9, "centre_eV": -4.38, "lower_mark_eV": -6.8, "upper_mark_eV": -2.2}, "Ge 4s": {"electrons_per_atom": 1.5, "centre_eV": -9.4, "lower_mark_eV": -11.9, "upper_mark_eV": -3.2}, "Ge 4p": {"electrons_per_atom": 2.7, "centre_eV": -4.48, "lower_mark_eV": -8.4, "upper_mark_eV": -1.2}}, "states_at_the_fermi_level_per_eV_per_atom": 0.23, "mean_states_per_eV_per_atom_in_ranges_from_the_fermi_level": {"−1.5 to 0 eV": 0.48, "−0.3 to 0 eV": 0.21, "0 to 0.3 eV": 0.25, "0 to 1.5 eV": 0.36}, "shares_at_the_fermi_level_percent": {"Ge 4p": 32, "Co 3d": 26, "Pt 5d": 26, "Ge 4s": 10, "the rest": 6}, "states_at_the_fermi_level_per_eV_per_atom_of_its_element": {"Co 3d": 0.48, "Pt 5d": 0.16, "Ge 4s": 0.048, "Ge 4p": 0.15}}, "structure": {"cell": {"a": 5.558, "b": 3.651, "c": 6.143, "beta": 90.07}, "sites": [["Co", "1a", 0, 0, 0], ["Pt", "1a", 0.4971, 0, 0.0944], ["Pt", "1b", -0.0006, 0.5, 0.6107], ["Pt", "1b", 0.4961, 0.5, 0.4895], ["Ge", "1a", 0.3053, 0, 0.72], ["Ge", "1a", 0.8231, 0, 0.3712], ["Ge", "1b", 0.1762, 0.5, 0.2001], ["Ge", "1b", 0.7061, 0.5, 0.8968]], "relaxed_in": "r²SCAN", "starting_structure": "a guess, made by putting other elements into another crystal's structure, and relaxing or resizing it with learned potentials"}, "ground_state": {"method": "r²SCAN", "program": "our DFT code", "energy_above_hull_meV_per_atom": 0, "magnetic_order": "antiferromagnetic"}, "notes_on_the_results": {"notes": ["Within 1.5 eV of the Fermi level the density of states, per eV and atom and averaged over about 0.1 eV, is highest (0.93) at −1.20 eV. Within 1.5 eV of the Fermi level it is lowest (0.21) at −0.60 eV."]}, "run_times": {"this_property": ["Our DFT code, r²SCAN single point with density of states (16 atoms, 210 k-points, 1,188-point k-mesh for the density of states, spin-polarised): 3.4 min on 16 vCPUs (AMD EPYC)."]}}